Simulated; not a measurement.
{"formula": "PbPaF7", "space_group": "P2_1/m", "property": "orbital make-up of the electronic states", "method": {"name": "r²SCAN, with Löwdin's projections of the states", "program": "our DFT code", "known_error": "In our tests on 61 crystals, our DFT code and VASP agreed within 0.05 eV on a centre and 1 point on a share nine times in ten, but another choice of orbitals often changes a share by 10 to 60% of itself, and typically moves a centre by 0.1 eV, or by 0.3 for an early metal's d and 0.7 for a metal's p."}, "notes": ["Our DFT code projects the states on free atoms' orbitals, made orthogonal by Löwdin's method, and our own script averages over energy, so counts and shares are approximate.", "A shell's centre is the mean energy of the middle 80% of its filled states, over all its element's atoms, and its marks are the means around their 10% and 90% points. Its count includes its share of the bonds, so a formally empty shell has one too.", "What a shell has below the lowest energy that is counted, as in the 2s bands of N, O and F, is left out, so its count can be short.", "Energies are from the valence-band top, and states are counted down to −12 eV, or −17 for Pb 6s. A shell may have gaps between its marks, so its centre is a mean and needn't be a level. Weight in a distant band can pull a mark far out, and the centre too.", "In reality the 5f states of Pa are much changed by spin–orbit coupling and by correlation, which are left out, so their figures are only a rough guide.", "The shares of the highest filled and the lowest empty state are means over any states that are degenerate with them. Those within 0.3 eV can differ, since a flatter band nearby can outweigh that state.", "The rest of the states lies in shells that aren't named, such as most elements' outer s, or in no orbital, as between the atoms. Most metals' empty p shells aren't projected on, so their neighbours' counts and shares take in part of that weight.", "The d shell of Pa is wide enough to take in part of the neighbours' states, so its weight in the filled states can be too high.", "These states are calculated without spin–orbit coupling, which would split Pb 6p.", "The remaining notes are on the crystal's structure and ground state.", "Few compounds of Pa have been made, so a missing competing phase is likelier than usual.", "Where empty 5f levels set the gap, that in r²SCAN can be far narrower than a hybrid functional's, and we haven't tested it against measurement.", "With spin–orbit coupling a gap in r²SCAN is usually too narrow, so it needn't be nearer the real one than the gap without."], "structure": {"cell": {"a": 5.064, "b": 7.592, "c": 7.054, "beta": 93.43}, "sites": [["Pb", "2e", 0.0151, 0.25, 0.3029], ["Pa", "2e", 0.4677, 0.25, 0.7889], ["F", "2e", 0.1323, 0.25, 0.9612], ["F", "2e", 0.6216, 0.25, 0.5109], ["F", "2e", 0.6397, 0.25, 0.0864], ["F", "4f", 0.1952, 0.066, 0.6436], ["F", "4f", 0.3007, 0.5168, 0.1948]], "relaxed_in": "r²SCAN", "starting_structure": "a guess, made by putting other elements into another crystal's structure, and relaxing or resizing it with learned potentials"}, "values": {"filled_shells": {"Pb 6s": {"electrons_per_atom": 1.9, "centre_eV": -3.81, "lower_mark_eV": -6.0, "upper_mark_eV": -0.4}, "Pb 6p": {"electrons_per_atom": 0.6, "centre_eV": -3.24, "lower_mark_eV": -4.0, "upper_mark_eV": -1.5}, "Pa 6d": {"electrons_per_atom": 1.3, "centre_eV": -3.45, "lower_mark_eV": -4.1, "upper_mark_eV": -2.3}, "Pa 5f": {"electrons_per_atom": 1.3, "centre_eV": -2.4, "lower_mark_eV": -3.5, "upper_mark_eV": -1.2}, "F 2p": {"electrons_per_atom": 5.4, "centre_eV": -2.29, "lower_mark_eV": -3.8, "upper_mark_eV": -1.2}}, "shares_within_0.3_eV_of_the_valence_band_top_percent": {"F 2p": 59, "Pb 6s": 32, "Pa 5f": 3, "Pb 6p": 1, "Pa 6d": 1, "the rest": 4}, "shares_within_0.3_eV_of_the_conduction_band_bottom_percent": {"Pa 5f": 91, "F 2p": 6, "Pb 6p": 1, "the rest": 2}, "shares_of_the_highest_filled_state_percent": {"F 2p": 60, "Pb 6s": 33, "Pa 5f": 2, "Pb 6p": 1, "Pa 6d": 1, "the rest": 4}, "shares_of_the_lowest_empty_state_percent": {"Pa 5f": 92, "F 2p": 3, "Pb 6p": 2, "the rest": 3}}, "ground_state": {"method": "r²SCAN", "program": "our DFT code", "energy_above_hull_meV_per_atom": 0, "magnetic_order": "none"}, "run_times": {"this_property": ["Our DFT code, r²SCAN single point with density of states (18 atoms, 80 k-points, 704-point k-mesh for the density of states): 70 s on 16 vCPUs (Intel Xeon)."]}}